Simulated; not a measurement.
{"formula": "NiRh6Al5", "space_group": "Cmmm", "property": "altermagnetism and spin splitting", "method": {"name": "r²SCAN", "program": "dft", "known_error": "Its classing of a given order agreed with a second analysis for all 137 antiferromagnets in our tests, so it is as sure as the calculated order and structure."}, "notes": ["The remaining notes are on the crystal's structure and ground state.", "r²SCAN can give a metal moments that are too large, or that the real one lacks, and can choose the wrong order."], "values": {"is_altermagnet": false, "largest_spin_moment_within_a_sphere_μB": 1.06}, "structure": {"cell": {"a": 4.206, "b": 12.586, "c": 5.929}, "sites": [["Ni", "2a", 0, 0, 0], ["Rh", "4l", 0, 0.5, 0.2516], ["Rh", "8n", 0, 0.1677, 0.2506], ["Al", "2d", 0, 0, 0.5], ["Al", "4i", 0, 0.3362, 0], ["Al", "4j", 0, 0.3332, 0.5]], "relaxed_in": "r²SCAN", "starting_structure": "a guess, made by putting other elements into another crystal's structure, and relaxing or resizing it with learned potentials"}, "ground_state": {"method": "r²SCAN", "program": "dft", "energy_above_hull_meV_per_atom": 0, "magnetic_order": "antiferromagnetic"}, "notes_on_the_results": {"notes": ["In the calculated order, spins are parallel out to 5.93 Å, and opposed in all of the Ni–Ni pairs at 6.64 Å and in none at 7.27 Å. The real crystal's pattern can be another.", "It isn't an altermagnet, since a translation takes one spin's atoms to the other's, which makes the two spins' bands the same at every k-point. None of the orders that were searched is one."]}}